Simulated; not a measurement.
{"material": "Pm-3n V₃Si(110) on R-3m RbTmS₂(10-11)", "family": "metals on semiconductors and insulators", "design": {"substrate": "RbTmS2", "film": "V3Si", "fit": 1}, "method": "One abrupt interface between two stoichiometric slabs in vacuum, at 0 K, with the film strained to the substrate. Indices are on the axes of each space group's standard setting. Each crystal was relaxed beforehand in r²SCAN+rVV10 in VASP. The learned potential PET-MAD ranked its faces and endings, and with D3 chose the arrangement, and but for magnetic metals and some other magnets set the film's thinning and inner displacements and each slab's far face, which DFT holds as they are. r²SCAN+rVV10 in our DFT code (PAW, 480 eV, dipole correction) relaxed up to 6 Å on each side of the interface, and the same atoms of each slab alone, for up to three pairs of endings. The values are those of the pair with the highest work of separation less the cost of its two cuts, which is the potential's less what the bare slabs gain in DFT. Band edges are those of the unstrained bulk crystals in HSE06, plus any spin–orbit shift from r²SCAN in VASP, lined up by the atoms' potentials in each slab's middle, and followed to the interface along any field there.", "check_against_measurements": {"summary": "The barriers were compared with published measurements on 249 pairs, whatever face was measured and with a pair's two barriers related by its measured gap, and were 0.45 eV off for electrons and 0.53 for holes (root mean square), with the largest misses on wide gaps. Their differences between two substrates under one metal beat predicting none, though for electrons only narrowly without the gaps of over 5 eV, but those between two metals on one substrate didn't: they were 0.44 eV off against 0.38, though 70% of those measured at 0.2 eV or more had the right sign. The works were compared with those of 62 pairs, mostly from liquid drops on ceramics or glass and then raised by 28% (the median by which the solid metals' calculated surface energies exceed their liquids' measured surface tensions), and were 0.76 J/m² too high on average, most of all on nitrides, SiC and diamond, and their differences were worse than predicting none (1.04 against 0.54 J/m²). The dipole is unchecked. Where two metals' barriers were calculated to differ by 0.65 eV or more, the measured difference was typically a third of that, so a ranking of metals is the calculation's, and may not hold in real contacts. The 25 electron barriers that were calculated at 0.6 eV or less, with 1.5 eV or more for holes, were 0.5 eV too low on average. About a fifth of the library was added after this comparison: most of its magnets, ordered alloys and semimetals, every crystal of over 24 atoms, and those with Pr, Nd or a noble gas. Eleven electron barriers with those metals, seven of them Cr's, were then 0.77 eV off, or 0.43 without Cr on BN, which was 2.2 eV too low. Three more were stopped unfinished.", "properties": {"electron barrier": {"bar": "missed, with an error in a change of substrate of 0.63 eV, against a bar of 0.40 and 1.31 for predicting no change", "least_change_taken_as_resolved": "0.65 eV"}, "hole barrier": {"bar": "missed, with an error in a change of substrate of 0.80 eV, against a bar of 0.40 and 1.71 for predicting no change", "least_change_taken_as_resolved": "0.8 eV"}}, "failed": {"a barrier's change between two metals on one substrate": "an error of 0.44 eV, against a bar of 0.40 and 0.38 for predicting no change", "work of separation": "an error in a change of 1.04 J/m², against a bar of 0.45 and 0.54 for predicting no change"}}, "known_limit": "Against measurements of liquid metals on crystals with a gap, this method's works of separation did worse than predicting no change. They are those of ideal, clean faces, and can be many times the measured ones, above all on diamond, SiC and nitrides. Where our DFT code holds a lanthanide's 4f shell in the core, it uses pslibrary's PAW files with an added f projector. That projector was set by agreement with VASP, so a repeat in VASP isn't wholly independent.", "warnings": ["V₃Si is taken to have no magnetic order, and so has no spin here, whether or not r²SCAN would give it a moment.", "The 4f electrons of Tm are held in the core, as for a trivalent atom, by pslibrary's PAW files with an added f projector that was set by agreement with VASP.", "Nothing tests how far the two crystals would react in time, or whether this interface could be grown. Other faces, endings or oxygen contents can give very different values."], "caution": "Some of these results are doubtful; see the notes after them.", "substrate": {"formula": "RbTmS2", "space_group": "R-3m", "lattice_lengths_A": [3.982, 3.982, 22.815], "face": "(10-11)", "cells_in_the_ending": 2, "outer_planes_before_relaxing": "Rb, S₂ at 0.8 Å, Tm₂ at 1.7 Å, S₂ at 2.6 Å", "on_the_relaxed_bare_face": "each element's outermost atom lies at a depth of 0.0 Å for Rb, 1.1 Å for S and 2.2 Å for Tm", "hse06_gap_eV": 3.18, "r2scan_rvv10_gap_without_spin_orbit_coupling_eV": 2.65, "spin_orbit_coupling_included": true, "bare_ionisation_energy_eV": 4.68, "bare_electron_affinity_eV": 1.5}, "film": {"formula": "V3Si", "space_group": "Pm-3n", "lattice_lengths_A": [4.673, 4.673, 4.673], "face": "(110)", "cells_in_the_ending": 1, "outer_planes_before_relaxing": "V₂, V₂ at 0.8 Å, V₂ at 1.7 Å, Si₂ at 2.5 Å", "on_the_relaxed_bare_face": "each element's outermost atom lies at a depth of 0.0 Å for V and 2.4 Å for Si", "note": "The lattice lengths are the unstrained crystal's, and the bare levels the strained film's.", "bare_work_function_eV": 3.88}, "fit": "2 cells of V₃Si(110) on 2 of RbTmS₂(10-11), with [1-1-1] along [01-1-1], in 61.2 Å² and 112 atoms; the film is strained by +4.2% and −4.8% in the plane and +0.8% along its normal", "values": {"electron_barrier_eV": 0.49, "hole_barrier_eV": 2.69, "work_of_separation_J_per_m2": 1.34, "shortest_distance_across_A": 2.28, "interface_dipole_eV": 1.88}, "standard_errors": {}, "definitions": {"electron_barrier_eV": "The substrate's conduction edge less the Fermi level.", "hole_barrier_eV": "The Fermi level less the substrate's valence edge.", "work_of_separation_J_per_m2": "The energy to part the interface into two relaxed slabs, with the film still strained.", "shortest_distance_across_A": "The shortest distance between an atom of the substrate and one of the film.", "interface_dipole_eV": "How far joining raises the film's levels against the substrate's, from where a common vacuum level puts them."}, "search": ["the learned potential PET-MAD, with D3's dispersion, relaxed 32 placings of 3 pairs of endings, and has a work of separation of 1.66 J/m² for this one", "RbTmS₂(10-11) is made neutral by a partly filled outer plane, and ends, before relaxing and in 2 cells of its face, in Rb, S₂ at 0.8 Å, Tm₂ at 1.7 Å, S₂ at 2.6 Å", "V₃Si ends, before relaxing and in one cell of its face, in V₂, V₂ at 0.8 Å, V₂ at 1.7 Å, Si₂ at 2.5 Å", "the potential has no spin, and was given Y in place of Tm"], "other_endings": ["in the same DFT with V₃Si ending in Si, V₂ at 0.8 Å, V₂ at 1.7 Å, V₂ at 2.5 Å (the cut goes through a plane of Si₂, and leaves it partly filled, with Si), which ranks 0.12 J/m² behind: electron barrier 0.56 eV, hole barrier 2.62 eV, dipole +2.59 eV and work of separation 1.27 J/m², with a bare work function of 4.65 eV for V₃Si and V–S nearest across (its joined cell's furthest atom, of S, moved 2.62 Å; less sure, for a rearranged joined cell)", "in the same DFT with V₃Si ending in Si₂, V₂ at 0.8 Å, V₂ at 1.7 Å, V₂ at 2.5 Å, which ranks 0.75 J/m² behind: electron barrier 0.72 eV, hole barrier 2.47 eV, dipole +2.70 eV and work of separation 0.62 J/m², with a bare work function of 4.92 eV for V₃Si and Si–S nearest across (its joined cell's furthest atom, of Rb, moved 1.08 Å)"], "bonding": "shortest distance across 2.28 Å (V–S, the film's atom first); contacts within 1.17 times their covalent radii and 0.7 Å of both atoms' shortest: V–S 11.4 per nm² at 2.28–3.00 Å, V–Tm 9.8 per nm² at 3.02–3.73 Å, V–Rb 3.3 per nm² at 3.16–3.37 Å", "structure": {"cell_A": [[-1.991, 7.691, 0.0], [-7.963, 0.0, 0.0], [0.0, 0.0, 48.0]], "symbols": "Rb S S Tm Tm S S Rb Rb S S Tm Tm S S Rb Rb S S Tm Tm S S Rb Rb S S Tm Tm S S Rb Rb S S Tm Tm S S Rb Rb S S Tm Tm S S Rb Si Si V V V V V V Si Si V V V V V V Si Si V V V V V V Si Si V V V V V V Si Si V V V V V V Si Si V V V V V V Si Si V V V V V V Si Si V V V V V V", "substrate_atoms": 48, "positions_from_the_learned_potential_A": [[-6.0, 4.8, 7.22], [-4.01, 7.05, 8.25], [-7.93, 7.11, 8.21], [-7.98, 0.71, 9.33], [-3.97, 0.76, 9.36], [-5.99, 2.56, 10.04], [-1.98, 2.5, 10.1], [-3.94, 4.98, 10.8], [-8.01, 5.0, 10.77], [-1.98, 7.49, 11.81], [-5.98, 7.49, 11.82], [-5.97, 1.53, 12.66], [-1.99, 1.51, 12.67], [-3.98, 3.14, 13.63], [-7.96, 3.14, 13.63], [-1.99, 5.63, 14.41], [-5.97, 5.63, 14.41], [-5.97, 0.43, 15.2], [-1.99, 0.43, 15.2], [-3.98, 2.04, 16.12], [-7.96, 2.04, 16.12], [-1.99, 3.65, 17.04], [-5.97, 3.65, 17.04], [-7.96, 6.15, 17.82], [-3.98, 6.15, 17.82], [-3.98, 0.95, 18.61], [-7.96, 0.95, 18.61], [-1.99, 2.56, 19.53], [-5.97, 2.56, 19.53], [-7.96, 4.17, 20.45], [-3.98, 4.17, 20.45], [-5.97, 6.66, 21.23], [-1.99, 6.66, 21.23], [-1.99, 1.46, 22.02], [-5.97, 1.46, 22.02], [-7.95, 3.1, 22.94], [-3.99, 3.11, 22.99], [-6.02, 4.76, 24.0], [-1.95, 4.59, 23.91], [-3.76, 7.24, 24.35], [-8.27, 7.13, 24.61], [-7.89, 1.74, 25.94], [-4.06, 2.11, 25.59], [-6.05, 3.57, 26.55], [-1.98, 3.41, 26.64], [-3.25, 5.74, 26.89], [-7.97, 5.07, 27.5], [-5.93, 7.13, 26.65], [-2.37, 3.63, 40.78], [-6.37, 3.64, 40.78], [-8.33, 5.16, 40.26], [-5.39, 5.96, 40.26], [-4.37, 3.63, 39.26], [-5.87, 1.71, 39.26], [-7.02, 4.14, 38.49], [-6.7, 6.97, 38.49], [-4.87, 5.55, 37.68], [-3.88, 1.71, 37.68], [-5.77, 3.17, 36.85], [-2.98, 4.09, 36.85], [-6.86, 5.55, 36.02], [-8.36, 3.63, 36.02], [-4.47, 2.17, 35.19], [-4.28, 5.09, 35.19], [-2.38, 3.63, 34.36], [-6.36, 3.63, 34.36], [-8.26, 5.09, 33.53], [-5.47, 6.01, 33.58], [-4.37, 3.63, 32.75], [-5.89, 1.71, 32.7], [-6.95, 4.05, 31.85], [-6.8, 7.04, 31.86], [-4.88, 5.5, 31.18], [-3.91, 1.74, 31.12], [-5.77, 3.06, 30.0], [-2.98, 4.15, 30.15], [-6.78, 5.56, 29.48], [-8.32, 3.61, 29.42], [-4.24, 2.18, 28.63], [-4.3, 5.05, 28.78], [-7.35, 7.47, 40.78], [-3.39, 7.49, 40.78], [-3.35, 1.31, 40.26], [-8.38, 2.11, 40.26], [-9.35, 7.48, 39.26], [-2.88, 5.55, 39.26], [-2.04, 0.29, 38.49], [-1.73, 3.12, 38.49], [-7.86, 1.71, 37.68], [-8.85, 5.55, 37.68], [-2.78, 7.01, 36.85], [-5.97, 0.25, 36.85], [-1.89, 1.71, 36.02], [-5.37, 7.48, 36.02], [-9.45, 6.01, 35.19], [-7.26, 1.25, 35.19], [-7.36, 7.47, 34.36], [-3.38, 7.47, 34.36], [-3.29, 1.26, 33.58], [-8.44, 2.17, 33.55], [-9.35, 7.48, 32.7], [-2.85, 5.55, 32.73], [-1.99, 0.25, 31.9], [-1.78, 3.21, 31.87], [-7.86, 1.71, 31.04], [-8.82, 5.57, 31.02], [-2.76, 7.03, 30.3], [-6.01, 0.31, 30.07], [-1.94, 1.74, 29.54], [-5.38, 7.45, 29.7], [-1.66, 6.2, 28.61], [-7.69, 1.27, 28.44]], "relaxed_positions_A": [[-6.0, 4.8, 7.22], [-4.01, 7.05, 8.25], [-7.93, 7.11, 8.21], [-7.98, 0.71, 9.33], [-3.97, 0.76, 9.36], [-5.99, 2.56, 10.04], [-1.98, 2.5, 10.1], [-3.94, 4.98, 10.8], [-8.01, 5.0, 10.77], [-1.98, 7.49, 11.81], [-5.98, 7.49, 11.82], [-5.97, 1.53, 12.66], [-1.99, 1.51, 12.67], [-3.98, 3.14, 13.63], [-7.96, 3.14, 13.63], [-1.99, 5.63, 14.41], [-5.97, 5.63, 14.41], [-5.97, 0.43, 15.2], [-1.99, 0.43, 15.2], [-3.98, 2.04, 16.12], [-7.96, 2.04, 16.12], [-1.99, 3.65, 17.04], [-5.97, 3.65, 17.04], [-7.96, 6.15, 17.82], [-3.98, 6.15, 17.82], [-3.98, 0.95, 18.61], [-7.96, 0.95, 18.61], [-1.99, 2.56, 19.53], [-5.97, 2.56, 19.53], [-7.96, 4.17, 20.45], [-3.98, 4.17, 20.45], [-5.97, 6.66, 21.23], [-1.99, 6.66, 21.23], [-1.99, 1.46, 22.02], [-5.97, 1.46, 22.02], [-7.95, 3.08, 22.97], [-3.99, 3.09, 23.0], [-6.01, 4.7, 23.97], [-1.95, 4.54, 23.84], [-3.77, 7.17, 24.25], [-8.3, 7.09, 24.67], [-7.93, 1.82, 25.72], [-4.06, 2.13, 25.53], [-6.06, 3.51, 26.54], [-1.98, 3.37, 26.61], [-3.15, 5.71, 26.79], [-7.95, 5.04, 27.39], [-5.84, 7.09, 26.53], [-2.38, 3.65, 40.73], [-6.39, 3.66, 40.73], [-8.34, 5.18, 40.21], [-5.4, 5.98, 40.21], [-4.39, 3.65, 39.21], [-5.88, 1.73, 39.21], [-7.04, 4.16, 38.44], [-6.72, 6.99, 38.43], [-4.89, 5.57, 37.63], [-3.89, 1.73, 37.63], [-5.78, 3.19, 36.8], [-2.99, 4.11, 36.8], [-6.88, 5.57, 35.97], [-8.37, 3.65, 35.96], [-4.48, 2.19, 35.14], [-4.29, 5.11, 35.14], [-2.4, 3.65, 34.31], [-6.38, 3.65, 34.31], [-8.29, 5.12, 33.48], [-5.46, 6.02, 33.52], [-4.39, 3.64, 32.67], [-5.9, 1.73, 32.65], [-6.98, 4.08, 31.78], [-6.8, 7.04, 31.81], [-4.89, 5.5, 31.09], [-3.94, 1.77, 31.06], [-5.8, 3.1, 29.98], [-3.01, 4.13, 30.11], [-6.8, 5.61, 29.38], [-8.32, 3.6, 29.32], [-4.28, 2.08, 28.52], [-4.28, 5.08, 28.69], [-7.36, 7.49, 40.73], [-3.4, 7.51, 40.73], [-3.37, 1.33, 40.21], [-8.39, 2.13, 40.21], [-9.36, 7.5, 39.21], [-2.9, 5.57, 39.21], [-2.06, 0.31, 38.44], [-1.74, 3.14, 38.43], [-7.87, 1.73, 37.63], [-8.87, 5.57, 37.63], [-2.8, 7.03, 36.8], [-5.98, 0.27, 36.8], [-1.9, 1.73, 35.97], [-5.38, 7.5, 35.96], [-9.46, 6.03, 35.14], [-7.28, 1.27, 35.14], [-7.37, 7.49, 34.31], [-3.39, 7.49, 34.31], [-3.33, 1.27, 33.53], [-8.45, 2.17, 33.5], [-9.35, 7.5, 32.64], [-2.87, 5.57, 32.67], [-2.0, 0.26, 31.83], [-1.79, 3.22, 31.78], [-7.86, 1.73, 30.99], [-8.85, 5.6, 30.96], [-2.79, 7.04, 30.23], [-6.0, 0.34, 30.07], [-1.94, 1.7, 29.48], [-5.39, 7.48, 29.63], [-1.62, 6.13, 28.55], [-7.66, 1.36, 28.38]], "largest_force_eV_per_A": 0.076}, "notes_on_the_results": {"warnings": ["RbTmS₂'s bare levels, and so the dipole, are those of its partly filled plane, and may be far from a real surface's. So may the line-up, where the crystals hardly bond.", "The joined cell has rearranged, moving an atom of Rb in RbTmS₂ by 1.6 Å, and another search could end elsewhere.", "The crystals have begun to react or mix, and the values include that. These atoms have lost at least half of their shortest bonds to their own crystal, and are bonded to the other: 1 S of RbTmS₂ (from Tm to V)."]}, "run_times": ["structure search with the learned potential PET-MAD and D3 (112 atoms): 304 s on 16 vCPUs (AMD EPYC).", "r²SCAN+rVV10 potentials and edges of a bulk crystal in our DFT code (4 atoms): 6 s on 16 vCPUs (AMD EPYC).", "HSE06 band edges of a bulk crystal in our DFT code (4 atoms): 45 s on 16 vCPUs (AMD EPYC).", "r²SCAN+rVV10 relaxation of a slab in our DFT code, 7 runs (48 to 112 atoms): 63 to 782 s each on 16 vCPUs (AMD EPYC, Intel Xeon).", "r²SCAN+rVV10 single point of a slab in our DFT code, 7 runs (48 to 112 atoms): 62 to 2,125 s each on 16 vCPUs (Intel Xeon)."]}